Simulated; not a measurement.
{"series": "Local modes of O_P–v_Ga in zinc-blende GaP, by charge", "what_changes": "the charge", "about": "These values are gathered from the members' own records, and the series may have further members that aren't given here. A pair of members is compared in the methods that have both. The methods disagree on it if two put it in opposite orders, each by more than any stated margin, and it's otherwise too close to tell if one is within that margin. Signs are counted likewise. A percentage is null where the mean size is within the margin. Agreement between methods doesn't show that they're right.", "quantities": [{"quantity": "the harmonic wavenumber of the highest local vibrational mode of the defect's light atoms and their neighbours, in cm⁻¹", "methods_and_checks": ["Plane-wave PAW DFT in VASP, by finite displacements, in cells of 64 to 224 sites. Each method relaxes the defect itself, on one fixed lattice. A mode counts as local only outside the host's phonon bands, so a defect with none may still vibrate faster than one whose mode lies in a gap between them. Another method's value is for the mode that is highest in r²SCAN, though it may not be that method's own highest. It's r²SCAN's value times their ratio, which may be from a smaller cell or fewer k-points. A small v is a vacancy. For modes of heavier atoms, r²SCAN passed a check against 45 measured lines in semiconductors, with none in an oxide. It found no mode for one. Its harmonic values of the rest were 2.0% off on average and 9% at worst, and its changes between defects in one host were 8% off, with the right sign in 269 of the 270 that were over 3%. HSE06 was about 2% off, and PBEsol and RPBE 3 to 4% too low."], "members": [{"member": "-2", "note": "In r²SCAN it lies 10% above the host's phonon bands. The light atom with the largest share is O (85%), which is nearest to Ga at 2.00 Å and Ga at 2.00 Å.", "r²SCAN": 438.0, "HSE06": 445.0, "PBEsol": 429.0, "RPBE": 429.0}, {"member": "0", "note": "In r²SCAN it lies 12% above the host's phonon bands. The light atom with the largest share is O (86%), which is nearest to Ga at 2.00 Å and Ga at 2.00 Å.", "r²SCAN": 444.0, "HSE06": 442.0, "PBEsol": 434.0, "RPBE": 421.0}], "agreement": {"margin": 10.0, "all methods": {"on_each_member's_sign": {"agree": 2, "disagree": 0}, "on_each_pair's_order": {"agree": 0, "disagree": 0, "too_close_to_tell": 1}}, "HSE06 against r²SCAN": {"on_each_member's_sign": {"agree": 2, "disagree": 0}, "on_each_pair's_order": {"agree": 0, "disagree": 0, "too_close_to_tell": 1}, "mean_difference": 2.5, "mean_absolute_difference_as_percent_of_the_mean_size": 1.0, "mean_absolute_difference_in_changes_between_members_as_percent_of_their_mean_size": null}, "PBEsol against r²SCAN": {"on_each_member's_sign": {"agree": 2, "disagree": 0}, "on_each_pair's_order": {"agree": 0, "disagree": 0, "too_close_to_tell": 1}, "mean_difference": -9.5, "mean_absolute_difference_as_percent_of_the_mean_size": 2.2, "mean_absolute_difference_in_changes_between_members_as_percent_of_their_mean_size": null}, "RPBE against r²SCAN": {"on_each_member's_sign": {"agree": 2, "disagree": 0}, "on_each_pair's_order": {"agree": 0, "disagree": 0, "too_close_to_tell": 1}, "mean_difference": -16.0, "mean_absolute_difference_as_percent_of_the_mean_size": 3.6, "mean_absolute_difference_in_changes_between_members_as_percent_of_their_mean_size": null}}}]}